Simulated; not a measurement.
{"film": "amorphous In–Ga–Zn oxide (In:Ga:Zn = 3:1:1)", "defect": "an oxygen vacancy", "series": "Oxygen vacancies in amorphous In–Ga–Zn oxide (In:Ga:Zn = 3:1:1), from site to site", "method": "Plane-wave PAW DFT in our DFT code, at the one k-point (¼, ¼, ¼) and at the film's own fixed lattice. r²SCAN found the structures, with the middle of a smooth cutoff at 330 eV in the searches and then at 540 eV. HSE06, DD-PBE0 and HISS are single points at those structures, at 510 eV. DD-PBE0 has 1/ε∞ = 0.26 of exact exchange, by the film's calculated ε∞, and HISS is a double range-separated hybrid. An even number of electrons was relaxed without spin, and then tested for a lower magnetic state in r²SCAN, but in the hybrids only at saddles with a narrow gap. \"HSE06, relaxed\" is no single point, but has each structure converged again in HSE06. At each charge DFT relaxed starting structures about the site, and for a full shell that stayed there a learned potential proposed more. The lowest form at the site was taken, which needn't be the lowest in the cell. Where hops were searched, it then settled, step by step, into any lower minimum that it reaches with its electrons kept, either over less than 0.2 eV or, if that minimum is no hop away, by a way no higher than its lowest hop. Values are for the settled form unless they say otherwise. A vacancy lies at that O site of the perfect film which is left over when all O are matched to those by the least movement, so it can move while trapped electrons stay on some of the same metals. An ionised one often settles at another site, and its main level then includes that move. Annealing, which wasn't done, would let an ionised one find lower sites and the glass close up further about it, and so raise its levels. A hop moves an O or H by over 1.5 Å to another site, or changes what an H is bonded to. It keeps any trapped electrons at every minimum and saddle on its way, and in r²SCAN has a barrier back of at least 0.15 eV. Its barrier is r²SCAN's highest saddle over the start, with no zero-point energy or correction for images. Where it has several, those within 0.1 eV of that one were tested too, and some lower ones, as where its prefactor is large. Its rate adds the waiting time over any of them that lengthens the wait by a quarter or more in some method. An untested one may still be the slowest. A rate is along that one way, and counts no time in any minimum but the start. A hop's end may fall further. A single hop may be undone, so these aren't the activation energies of diffusion. Climbing-image nudged elastic bands (NEBs) ran towards the likeliest neighbouring minima. A saddle was sought at each hump, and any that converged was relaxed down both sides, until saddles, or NEBs with no hump, joined the two ends, or a few rounds had run. The lowest hops found are given, with each sort of end in turn. Rates are from harmonic transition-state theory with quantum modes and no thermal expansion, times Skodje and Truhlar's tunnelling factor for a parabolic barrier. A prefactor is one saddle's rate divided by exp(−barrier/kT), so it includes the zero-point energy, which the barrier leaves out. Every method's rate has r²SCAN's prefactor, in which any other mode within 15 cm⁻¹ of zero counts as 15. The modes are the whole cell's, at the lower cutoff. Structures and charges are r²SCAN's. In, Ga and Zn count as bonded to O within 2.65, 2.35 and 2.5 Å, and to H within 2.45, 2.2 and 2.25. A bond to O is broken or made if it passes that by 0.15 Å on both sides. Coordinates are in Å from the O, the vacant site, the H or the middle of two H.", "film's_making": "The film is modelled by 8 cubic, periodic and stoichiometric cells of 168 atoms, with no surface and no hydrogen of their own. A learned potential cooled each from a melt, at 10 K/ps from 1,900 to 700 K, at no pressure. r²SCAN relaxed the cells to zero pressure, though a cube keeps a shear stress of about 1 GPa, and aged them: it put a vacancy (neutral, and +2) or a proton at each O, or a hydride beside each metal atom, relaxed, undid that and relaxed again, and kept any form that was over 0.04 eV lower with no O–O or metal–metal bond. A wider search can still find lower ones. A sputtered or ALD film isn't made so, and its structure may differ.", "known_errors": "At 34 sites r²SCAN's search was repeated with twice the effort and another seed. Of their 50 lowest barriers, 37 stayed within 0.05 eV. The rest moved by a median of 24%, and three several-fold, mostly as the defect began in another form. At the full cutoff and with opposite finite differences, 12 hops' r²SCAN prefactors moved by 0.08 of a decade (root mean square; 20%), but the harmonic approximation itself wasn't tested. Converged again in cells eight times as large, in r²SCAN at the lower cutoff, 61 barriers moved by 0.10 eV (root mean square; 12% of their mean), and most where the defect rearranges the film widely. Nine more had saddles whose filled level lay over r²SCAN's conduction edge or within 0.3 eV of it, and at least four of those ionised. Even with their electrons kept at the defect, the nine fell by 25% on average (17% in HSE06 at those structures), and two by over 75%. At the same structures, 31 r²SCAN barriers differed in VASP by 0.05 eV (root mean square; 6%). Against the RPA at the same structures, 36 barriers of defects with H were on average 12% lower in r²SCAN, and 7 to 8% in HSE06 and DD-PBE0, while HISS's scattered by 12%. For 24 of bare vacancies, the root mean square difference was 5% in HSE06 and DD-PBE0, 10% in r²SCAN and 14% in HISS. ", "lab_check": "We found no measured barrier or rate that is known to be this defect's, so these values are unchecked. Models of films' anneals and transistors' drift that were built on like calculations have missed their tests against measurements.", "cell": {"atoms": "In42 Ga14 Zn14 O98", "side_Å": 13.0, "film's_density_g/cm³": 6.27}, "site": "cell 3, site 154 (In4), an O that was chosen at random, apart from its cell's others", "charges": [{"charge": "+2", "start": {"vacant_O_site_in_the_perfect_film": {"its_metals_(and_how_many_O_each_has)": "In at 2.09 Å (5 O), In at 2.14 Å (6 O), In at 2.24 Å (6 O), In at 2.33 Å (6 O)", "Bader_charge_e": -1.28, "electron's_potential_energy_over_the_mean_at_O_eV": 0.18}}, "search": "12 relaxations at neighbouring places, 35 NEBs and 40 saddles", "hops": [{"hop": "the vacancy moves", "saddles_on_the_way": 2, "film's_change": {"furthest_move": "O by 1.77 Å", "move_over_0.5_Å": "3 O, 1 In and 1 Zn", "bonds_broken": "2 In–O and 1 Zn–O", "bonds_made": "2 In–O and 1 Zn–O"}, "saddle": {"its_unstable_mode_moves_most": "O", "moving_O's_metals": "In at 2.01 Å (5 O), In at 2.04 Å (5 O)", "atoms_within_3.5_Å_of_the_moving_O_xyz": "O 0.00 0.00 0.00; In 0.06 0.34 -1.98; In -1.03 -1.09 1.39; O -2.11 0.58 2.10; O -0.13 -3.01 0.79; In 1.72 2.38 1.28; O -2.19 2.31 -0.67; O 0.08 -0.79 3.23; O 0.28 -1.90 -2.83; In -0.58 -3.10 -1.35; O 1.90 0.96 -2.70", "imaginary_wavenumber_cm⁻¹": 63}, "end": {"metals_about_the_emptied_site": "In3"}, "end_over_the_start_eV": {"r²SCAN": -0.58, "HSE06": -0.6, "DD-PBE0": -0.62, "HISS": -0.72, "HSE06, relaxed": -0.6}, "barrier_eV": {"r²SCAN": 0.24, "HSE06": 0.24, "DD-PBE0": 0.24, "HISS": 0.23, "HSE06, relaxed": 0.26}, "barrier's_range_across_methods": {"eV": 0.03, "percent_of_their_mean": 12}, "zero-point_change_eV": 0.0, "rates": {"100 °C": {"prefactor_THz": 1.5, "log10_of_the_rate_per_second": {"r²SCAN": 8.9, "HSE06": 8.9, "DD-PBE0": 9.0, "HISS": 9.1, "HSE06, relaxed": 8.7}, "range_in_decades": 0.4}, "250 °C": {"prefactor_THz": 1.6, "log10_of_the_rate_per_second": {"r²SCAN": 9.9, "HSE06": 9.9, "DD-PBE0": 9.9, "HISS": 10.0, "HSE06, relaxed": 9.7}, "range_in_decades": 0.3}, "400 °C": {"prefactor_THz": 1.6, "log10_of_the_rate_per_second": {"r²SCAN": 10.4, "HSE06": 10.4, "DD-PBE0": 10.4, "HISS": 10.5, "HSE06, relaxed": 10.3}, "range_in_decades": 0.2}}}, {"hop": "the vacancy moves", "saddles_on_the_way": 2, "film's_change": {"furthest_move": "O by 2.36 Å", "move_over_0.5_Å": "2 O and 1 In", "bonds_broken": "2 In–O", "bonds_made": "3 In–O"}, "saddle": {"its_unstable_mode_moves_most": "O", "moving_O's_metals": "In at 2.03 Å (4 O), In at 2.17 Å (6 O), In at 2.42 Å (6 O)", "atoms_within_3.5_Å_of_the_moving_O_xyz": "O 0.00 0.00 0.00; In 1.51 1.24 0.54; In -2.09 -0.57 0.13; In 0.32 -1.22 -2.06; O -0.98 -2.22 -0.70; O 1.96 -1.64 -0.86; In 0.97 -2.48 0.73; O -2.25 1.79 -0.59; O -0.44 2.80 1.61; O 1.14 3.05 -0.60; In -0.73 2.86 -1.51; O 1.99 1.01 2.53; O -1.51 -0.54 -2.98; O -2.90 0.38 1.80", "imaginary_wavenumber_cm⁻¹": 142}, "end": {"metals_about_the_emptied_site": "In4"}, "end_over_the_start_eV": {"r²SCAN": -0.71, "HSE06": -0.72, "DD-PBE0": -0.72, "HISS": -0.75, "HSE06, relaxed": -0.72}, "barrier_eV": {"r²SCAN": 0.76, "HSE06": 0.78, "DD-PBE0": 0.79, "HISS": 0.85, "HSE06, relaxed": 0.75}, "barrier's_range_across_methods": {"eV": 0.1, "percent_of_their_mean": 13}, "zero-point_change_eV": -0.02, "rates": {"100 °C": {"prefactor_THz": 80.0, "log10_of_the_rate_per_second": {"r²SCAN": 3.7, "HSE06": 3.3, "DD-PBE0": 3.2, "HISS": 2.4, "HSE06, relaxed": 3.8}, "range_in_decades": 1.4}, "250 °C": {"prefactor_THz": 79.0, "log10_of_the_rate_per_second": {"r²SCAN": 6.6, "HSE06": 6.3, "DD-PBE0": 6.3, "HISS": 5.7, "HSE06, relaxed": 6.7}, "range_in_decades": 1.0}, "400 °C": {"prefactor_THz": 79.0, "log10_of_the_rate_per_second": {"r²SCAN": 8.2, "HSE06": 8.0, "DD-PBE0": 8.0, "HISS": 7.5, "HSE06, relaxed": 8.3}, "range_in_decades": 0.8}}}, {"hop": "the vacancy moves", "saddles_on_the_way": 2, "film's_change": {"furthest_move": "O by 2.47 Å", "move_over_0.5_Å": "1 O, 1 In and 2 Zn", "bonds_broken": "1 In–O and 2 Zn–O", "bonds_made": "3 In–O and 1 Zn–O"}, "saddle": {"its_unstable_mode_moves_most": "O", "moving_O's_metals": "In at 1.95 Å (4 O), In at 1.99 Å (5 O)", "atoms_within_3.5_Å_of_the_moving_O_xyz": "O 0.00 0.00 0.00; In -0.74 1.32 1.23; In -0.44 -1.17 -1.55; O 0.36 2.82 0.11; In 0.35 2.21 -1.88; O 0.51 0.09 -2.98; O -1.90 -2.40 -0.78; O 1.31 -2.53 -1.61; O -2.72 -0.63 1.95; O 0.28 1.36 3.13", "imaginary_wavenumber_cm⁻¹": 129}, "end": {"metals_about_the_emptied_site": "In3Zn"}, "end_over_the_start_eV": {"r²SCAN": 0.57, "HSE06": 0.67, "DD-PBE0": 0.66, "HISS": 0.73, "HSE06, relaxed": 0.65}, "barrier_eV": {"r²SCAN": 1.0, "HSE06": 1.02, "DD-PBE0": 1.02, "HISS": 1.09, "HSE06, relaxed": 1.0}, "barrier's_range_across_methods": {"eV": 0.09, "percent_of_their_mean": 9}, "zero-point_change_eV": -0.02, "rates": {"100 °C": {"prefactor_THz": 230.0, "log10_of_the_rate_per_second": {"r²SCAN": 0.9, "HSE06": 0.6, "DD-PBE0": 0.6, "HISS": -0.4, "HSE06, relaxed": 0.8}, "range_in_decades": 1.3}, "250 °C": {"prefactor_THz": 240.0, "log10_of_the_rate_per_second": {"r²SCAN": 4.7, "HSE06": 4.5, "DD-PBE0": 4.5, "HISS": 3.8, "HSE06, relaxed": 4.7}, "range_in_decades": 0.9}, "400 °C": {"prefactor_THz": 240.0, "log10_of_the_rate_per_second": {"r²SCAN": 6.9, "HSE06": 6.7, "DD-PBE0": 6.7, "HISS": 6.2, "HSE06, relaxed": 6.9}, "range_in_decades": 0.7}}}]}, {"charge": "0", "start": {"vacant_O_site_in_the_perfect_film": {"its_metals_(and_how_many_O_each_has)": "In at 2.09 Å (5 O), In at 2.14 Å (6 O), In at 2.24 Å (6 O), In at 2.33 Å (6 O)", "Bader_charge_e": -1.28, "electron's_potential_energy_over_the_mean_at_O_eV": 0.18}, "trapped_electrons": {"of_the_highest_filled_level": "In with 4 O has 19% (and gains 0.61 e), In with 4 O has 15% (and gains 0.49 e)", "closest_of_those_metals": "In–In at 2.85 Å, against 3.26 in the perfect film"}}, "search": "13 relaxations at neighbouring places, 12 NEBs and 14 saddles", "ionising": "It can give electrons to the conduction band. In r²SCAN the lowest such way found has its top 0.95 eV over the start. That is only an upper bound, and has no rate, since the band lies well over its true edge at this k-point. That way is lower than any hop that was found at this charge, so in r²SCAN it would probably ionise first.", "hops": [{"hop": "the vacancy moves", "saddles_on_the_way": 1, "film's_change": {"furthest_move": "O by 3.52 Å", "move_over_0.5_Å": "5 O and 1 Zn", "bonds_broken": "3 In–O and 3 Zn–O", "bonds_made": "6 In–O and 1 Zn–O"}, "saddle": {"its_unstable_mode_moves_most": "O", "moving_O's_metals": "Zn at 2.02 Å (4 O), In at 2.08 Å (5 O), In at 2.28 Å (4 O)", "atoms_within_3.5_Å_of_the_moving_O_xyz": "O 0.00 0.00 0.00; Zn 1.00 -1.46 0.99; In 1.47 1.43 0.35; In -1.74 -1.45 0.23; O 2.52 -0.64 -0.12; In 1.67 -0.69 -2.10; O -0.17 -3.01 0.55; O 0.52 -2.30 -1.96; Zn -1.86 0.04 2.48; O -2.44 -0.97 -1.72; O 0.23 2.99 1.14; O -2.27 2.16 -1.36", "imaginary_wavenumber_cm⁻¹": 147}, "end": {"trapped_electrons": {"of_the_highest_filled_level": "In with 3 O has 19% (and gains 0.70 e), Zn with 3 O has 17% (and gains 0.37 e)", "closest_of_those_metals": "In–Zn at 2.65 Å, against 3.22 in the perfect film"}, "metals_about_the_emptied_site": "InZn2"}, "end_over_the_start_eV": {"r²SCAN": 0.33, "HSE06": 0.36, "DD-PBE0": 0.35, "HISS": 0.28, "HSE06, relaxed": 0.35}, "barrier_eV": {"r²SCAN": 1.85, "HSE06": 2.02, "DD-PBE0": 2.08, "HISS": 2.31, "HSE06, relaxed": 2.01}, "barrier's_range_across_methods": {"eV": 0.46, "percent_of_their_mean": 22}, "zero-point_change_eV": -0.04, "rates": {"100 °C": {"prefactor_THz": 470.0, "log10_of_the_rate_per_second": {"DD-PBE0": -13.5, "HISS": -16.6, "HSE06, relaxed": -12.4}, "range_in_decades": 4.1}, "250 °C": {"prefactor_THz": 440.0, "log10_of_the_rate_per_second": {"DD-PBE0": -5.4, "HISS": -7.6, "HSE06, relaxed": -4.7}, "range_in_decades": 3.0}, "400 °C": {"prefactor_THz": 430.0, "log10_of_the_rate_per_second": {"DD-PBE0": -1.0, "HISS": -2.7, "HSE06, relaxed": -0.4}, "range_in_decades": 2.3}}, "notes": ["At the saddle, in r²SCAN and HSE06, the highest filled level lies over the conduction edge or within 0.3 eV of it, so in a larger cell the band may take its electrons."]}]}], "note_on_the_runs": "A run of rough relaxations has up to four, with the time of all and the steps of the longest.", "run_times": ["rough r²SCAN relaxations of a search, in our DFT code, 7 runs (167 atoms): 143 to 390 s each on 8 vCPUs (AMD EPYC).", "rough r²SCAN bands, with their saddles and descents, in our DFT code, 47 runs (167 atoms): 157 to 1,670 s each on 8 vCPUs (AMD EPYC).", "r²SCAN saddle search and single point, in our DFT code, 5 runs (167 atoms): 313 to 594 s each on 8 vCPUs (AMD EPYC).", "single points in HSE06, DD-PBE0, HISS, with the search for lower states, in our DFT code, 8 runs (167 atoms): 37 to 95 s each on one H200.", "HSE06 saddle search and single point, in our DFT code, 4 runs (167 atoms): 27 to 34 s each on one H200.", "r²SCAN relaxation and single point, in our DFT code, 4 runs (167 atoms): 251 to 322 s each on 8 vCPUs (AMD EPYC).", "HSE06 relaxation and single point, in our DFT code, 4 runs (167 atoms): 19 to 22 s each on one H200.", "the whole cell's rough r²SCAN force constants, by finite differences, in our DFT code, 6 runs (167 atoms): 155 to 192 s each on one H200."]}